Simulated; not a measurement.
{"series": "Defects on a site of O in bixbyite In2O3, at the charge +2", "what_changes": "the guest", "about": "These values are gathered from the members' own records, and the series may have further members that aren't given here. A pair of members is compared in the methods that have both. The methods disagree on it if two put it in opposite orders, each by more than any stated margin, and it's otherwise too close to tell if one is within that margin. Signs are counted likewise. A percentage is null where the mean size is within the margin. Agreement between methods doesn't show that they're right.", "quantities": [{"quantity": "the relaxation volume with the Fermi level tied to the conduction band's edge, in Å³", "methods_and_checks": ["Plane-wave PAW DFT, from supercells' stresses, with each method on its own lattice. Against measurements, and as a share of their mean size, HSE06 missed the volumes of 12 dopants in Si, Ge, GaAs and diamond by 20% on average, the pressure shifts of 16 levels in Si, Ge, GaAs and InP by 19%, and the traceless dipoles of 6 defects in Si and diamond by 26%, with every clear sign right. Most of those levels' shifts are largely the band's own. No other host was checked, and so no oxide or nitride."], "members": [{"member": "Br on a site of O", "HSE06": 29.7, "DD-r²SCAN": 28.8, "r²SCAN": 28.5}, {"member": "C on a site of O", "HSE06": 26.0, "DD-r²SCAN": 23.9, "r²SCAN": 26.4}, {"member": "N on a site of O", "HSE06": 18.8, "DD-r²SCAN": 17.9, "r²SCAN": 17.7}, {"member": "S on a site of O", "HSE06": 27.3, "DD-r²SCAN": 26.2, "r²SCAN": 26.3}, {"member": "Se on a site of O", "HSE06": 30.3, "DD-r²SCAN": 29.1, "r²SCAN": 29.3}, {"member": "Te on a site of O", "HSE06": 35.7, "DD-r²SCAN": 34.3, "r²SCAN": 34.9}, {"member": "a vacancy of O", "HSE06": 15.8, "DD-r²SCAN": 15.1, "r²SCAN": 15.0}], "agreement": {"margin": 0.7, "all methods": {"on_each_member's_sign": {"agree": 7, "disagree": 0}, "on_each_pair's_order": {"agree": 19, "disagree": 0, "too_close_to_tell": 2}}, "DD-r²SCAN against HSE06": {"on_each_member's_sign": {"agree": 7, "disagree": 0}, "on_each_pair's_order": {"agree": 20, "disagree": 0, "too_close_to_tell": 1}, "mean_difference": -1.19, "mean_absolute_difference_as_percent_of_the_mean_size": 4.5, "mean_absolute_difference_in_changes_between_members_as_percent_of_their_mean_size": 6.4}, "r²SCAN against HSE06": {"on_each_member's_sign": {"agree": 7, "disagree": 0}, "on_each_pair's_order": {"agree": 19, "disagree": 0, "too_close_to_tell": 2}, "mean_difference": -0.786, "mean_absolute_difference_as_percent_of_the_mean_size": 3.4, "mean_absolute_difference_in_changes_between_members_as_percent_of_their_mean_size": 6.5}}}]}